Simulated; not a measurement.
{"reaction": "Ti(CH3)Cl3 + HI → TiCl3I + CH4", "what": "Protolysis in the gas: the I of HI takes the place of CH3 on Ti, and that leaves with its H.", "about": "One reaction of two uncharged molecules in the gas. The first is a precursor for atomic layer or chemical vapour deposition, a fragment of one or the product of its earlier exchanges, and the other a co-reactant, etchant, by-product or radical that it may meet. Such reactions run where doses overlap, and are only analogues of those on a surface. The reaction was listed by rule, so the same pair may react faster in another way, and its molecules may never have been made. Each is taken as a monomer, though some, such as BH3 and many of Al's, dimerise. Formulas show which atoms are joined, and no multiple bonds.", "method": {"program": "PySCF 2.15.1, in Gaussian basis sets with density fitting. Elements beyond Kr have scalar-relativistic core potentials, and lighter ones no relativity.", "search": "The learned potential OrbMol-v2 searched each molecule's shapes, conformers and spins. It sought the path from random guesses with the bonds half made, and by drawing the free molecules together, and followed each saddle down on both sides. Isomers of one complex are taken to interconvert freely.", "structures": "The lowest few forms of each molecule and the lowest path's saddles were relaxed in ωB97X-D3(BJ), in def2-TZVP with def2-SVP on C and H. So were that path's intermediates, and the reactants' complex and the deepest one where the potential binds them by over 34 kJ/mol, in one whole spin. That functional also gave the harmonic vibrations (by finite differences), the dipoles, the Mayer bond orders and the Hirshfeld charges, whose free atoms are spherical, spin-restricted Hartree–Fock ones.", "energies": "Single points on those structures in def2-TZVPD, with no counterpoise correction. ωB97M-V is the main method, and each molecule has the spin that is lowest in it. Open shells are unrestricted, and so is a singlet saddle, pair's complex or molecule with a partly filled d shell, where ωB97X-D3(BJ) finds that lower. Those states were tested for stability only in that functional, from which the others start. The d⁰ molecules of Cr, Ru and Os were tested too, unless a doubt says otherwise, but are taken as open shells only where all four functionals prefer that by 8 kJ/mol or more, since exact exchange favours it. Other singlet molecules are restricted and untested. r²SCAN has no exact exchange, and usually puts barriers too low. Spin–orbit coupling is left out, but for the levels of free O, OH and halogen atoms, which are from separate first-order PBE0 runs in our DFT code.", "CCSD(T)": "On restricted Hartree–Fock orbitals with a frozen core, in def2-TZVPP, plus MP2's change on going to def2-QZVPP. It isn't extrapolated to a complete basis. Transition metals' outer s and p shells, and the d shells of Ga to Br and In to I, are correlated in these valence bases with no counterpoise correction, which overbinds their saddles and complexes (by up to 26 kJ/mol, or 39%, in a few tests in MP2).", "thermal_terms": "Ideal gases at 1 bar, of rigid rotors with unscaled harmonic vibrations, each in one conformer. The entropy of modes under about 100 cm⁻¹ is damped by Grimme's formula. All the methods share these terms.", "rates": "Transition-state theory from the free reactants over each saddle, with Eckart's tunnelling. That is in series with their meeting, as hard spheres 5 Å across, and with the products' parting, by detailed balance with such a meeting (or for a single product, with its falling apart at kT/h). They're forward rates, in the limit of high pressure, with any complex in a steady state. An error of 10 kJ/mol changes one eightfold at 300 °C. The shared entropies' error can be tenfold too, and isn't in the spread."}, "known_errors": ["Against measurements on small molecules, ωB97M-V missed three of our five marks. Its reaction enthalpies are off by 7 kJ/mol on average (8%) in 27 cases with no transition metal, which passed, and by 20 (24%) in 14 with one, which missed. Its 16 rates of abstraction are off threefold on average, which passed. Its 12 other rates are off twentyfold, and their changes between like cases by 106%, which missed. The worst are its only two of transition metals: Ti(NMe2)4 with NH3 is ten million times too slow, for no known reason, and Fe(CO)4 with H2, which changes spin, 20,000 times too fast. Its 20 activation energies are off by 7 kJ/mol (42%), which missed. In that order CCSD(T), which lacks that Ti case, is off by 6%, 16%, elevenfold, eightfold and 21%. Four more cases have no calculated rate. Nearly all the rates are of silanes and germanes, and none is of Mo, W, Ru, Rh or Ir, nor of an exchange between centres, a silylation, an addition to an oxo or a transfer of O.", "In 47 random cases with a rate, most of them small, a separate search from other random starts gave one over ten times higher in 1 (2%), by 300,000 times, and over ten times lower in 2.", "DFT refines only the potential's lowest saddle for a stage, unless that fails. "], "molecules": {"Ti(CH3)Cl3": {"spin": "singlet", "reacting_bonds": ["Ti–C 2.01 Å, order 1.20"], "dipole_D": 1.74, "symmetry_number": 3}, "HI": {"spin": "singlet", "reacting_bonds": ["H–I 1.61 Å, order 0.99"], "dipole_D": 0.51, "symmetry_number": 1}, "TiCl3I": {"spin": "singlet", "reacting_bonds": ["Ti–I 2.50 Å, order 1.30"], "dipole_D": 0.55, "symmetry_number": 3}, "CH4": {"spin": "singlet", "reacting_bonds": ["H–C 1.10 Å, order 1.00"], "dipole_D": 0.0, "symmetry_number": 12}}, "reaction_enthalpy_at_298_K_kJ_mol": {"ωB97M-V": -133.1, "PW6B95-D3(BJ)": -152.6, "PBE0-D3(BJ)": -149.2, "r²SCAN-D4": -156.9, "CCSD(T)": -152.3, "range": "23.8 kJ/mol, 16% of their mean size", "signs": "agree"}, "of_which_zero_point_kJ_mol": 13.9, "reaction_entropy_at_298_K_J_mol_K": -13.7, "ωB97M-V_reaction_free_energy_at_1_bar_kJ_mol": {"100 °C": -127.7, "200 °C": -125.5, "300 °C": -123.0, "400 °C": -120.3}, "paths": [{"whole_spin": "singlet", "tries": 192, "path": "The lowest found. A lower one may exist.", "stages": [{"saddle_between": "the reactants' complex and the products' complex, by descents in DFT", "imaginary_mode_cm-1": "386i", "enthalpy_over_the_free_reactants_at_298_K_kJ_mol": {"ωB97M-V": 70.6, "PW6B95-D3(BJ)": 54.5, "PBE0-D3(BJ)": 46.6, "r²SCAN-D4": 44.5, "CCSD(T)": 58.6, "range": "26.1 kJ/mol, 47% of their mean size", "signs": "agree"}, "of_which_zero_point_kJ_mol": 3.3, "entropy_at_298_K_J_mol_K": -150.9, "parting": ["Ti–C 2.14 Å, order 0.95", "H–I 1.72 Å, order 0.66"], "forming": ["Ti–I 3.03 Å, order 0.46", "H–C 1.67 Å, order 0.16"], "other_bonds_between_the_two": ["Ti–H 2.10 Å, order 0.13"], "charge_on_the_first_reactants_atoms_e": -0.06, "structure_Å": "Ti 0.00 0.00 0.00; C 0.15 -1.27 -1.71; H 0.31 -1.11 -2.79; H -0.81 -1.80 -1.59; H 0.97 -1.92 -1.34; Cl 1.86 0.80 0.82; Cl -1.89 1.03 0.32; Cl -0.28 -1.72 1.32; I 0.42 2.07 -2.17; H 0.30 0.35 -2.04"}]}], "rates": {"°C": [100, 200, 300, 400], "log10_rate_constant_cm3_per_molecule_and_s": {"ωB97M-V": [-24.2, -22.0, -20.5, -19.5], "PW6B95-D3(BJ)": [-21.9, -20.2, -19.0, -18.2], "PBE0-D3(BJ)": [-20.8, -19.3, -18.3, -17.6], "r²SCAN-D4": [-20.5, -19.1, -18.1, -17.4], "CCSD(T)": [-22.5, -20.6, -19.4, -18.5], "range": [3.7, 2.9, 2.4, 2.1]}, "ωB97M-V_log10_chance_per_collision": [-14.6, -12.4, -11.0, -10.0], "ωB97M-V_limited_at_300_°C_by": "a saddle", "ωB97M-V_tunnelling_factor_at_the_highest_saddle": [1.1, 1.1, 1.0, 1.0]}, "run_times": ["search over shapes, conformers and spins, with the learned potential OrbMol-v2, 4 runs (2 to 8 atoms): 7 to 20 s each on 4 vCPUs (AMD EPYC, Intel Xeon).", "ωB97X-D3(BJ) relaxations and vibrations, and single points in four functionals, in PySCF, 2 runs (5 to 8 atoms): 190 to 237 s each on 8 vCPUs (AMD EPYC).", "ωB97X-D3(BJ) relaxations and vibrations, and single points in four functionals, in PySCF, 2 runs (2 to 5 atoms): 11 to 15 s each on 4 vCPUs (AMD EPYC).", "search for a reaction's path, with the learned potential OrbMol-v2, 2 runs (10 atoms): 137 to 331 s each on 16 vCPUs (AMD EPYC).", "ωB97X-D3(BJ) saddle search and vibrations, and single points in four functionals, in PySCF (10 atoms): 2,020 s on 8 vCPUs (AMD EPYC).", "CCSD(T) in a triple-zeta basis, and MP2 in that and a quadruple-zeta one, in PySCF (10 atoms): 1,899 s on 16 vCPUs (AMD EPYC).", "CCSD(T) in a triple-zeta basis, and MP2 in that and a quadruple-zeta one, in PySCF, 2 runs (5 to 8 atoms): 796 to 821 s each on 8 vCPUs (AMD EPYC).", "CCSD(T) in a triple-zeta basis, and MP2 in that and a quadruple-zeta one, in PySCF, 2 runs (2 to 5 atoms): 5 to 7 s each on 4 vCPUs (AMD EPYC)."]}